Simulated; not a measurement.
{"formula": "Y5Sb2P", "space_group": "Pnma", "property": "Bader charges", "method": {"name": "r²SCAN+rVV10, with Bader's analysis of the density", "program": "our DFT code", "known_error": "In our tests on over 100 crystals, our DFT code's and VASP's mean charges of an element differed by 0.01 e in the median, and by about 0.3 e at most, in perchlorates, where our DFT code's match a calculation with all the electrons."}, "notes": ["Sites are numbered by element in the order of the structure's list, and are given only where an element's atoms differ by 0.05 e or more.", "A Bader charge is not an oxidation state: in a salt it's usually smaller, and in an alloy it also counts how the atoms share the space.", "Our own script averages the atoms' charges, and gives any maximum of the density on a bond between two like atoms of a non-metal or metalloid to those atoms.", "Electrons between the atoms, as in an electride, count as an atom's unless the density has a maximum there.", "The values leave out spin–orbit coupling."], "values": {"mean_charges_e": {"Y": 1.31, "Sb": -2.1, "P": -2.37}, "charges_of_unlike_sites_e": {"Y1": 0.93, "Y2": 1.5, "Y3": 1.48, "Y4": 1.32}, "mean_basin_volumes_Å3": {"Y": 19.2, "Sb": 40.5, "P": 32.4}}, "structure": {"cell": {"a": 11.984, "b": 8.814, "c": 7.924}, "sites": [["Y", "4c", -0.0003, 0.25, 0.0375], ["Y", "4c", 0.2067, 0.25, 0.3524], ["Y", "4c", 0.2979, 0.25, 0.8719], ["Y", "8d", 0.0657, 0.0452, 0.6862], ["Sb", "8d", 0.1725, 0.5089, 0.0765], ["P", "4c", 0.4878, 0.25, 0.0678]], "relaxed_in": "r²SCAN+rVV10", "starting_structure": "a guess, made by putting other elements into another crystal's structure, and relaxing or resizing it with learned potentials"}, "ground_state": {"method": "r²SCAN+rVV10", "program": "our DFT code", "energy_above_hull_meV_per_atom": 0, "magnetic_order": "none"}, "run_times": {"this_property": ["Our DFT code, r²SCAN+rVV10 single point with Bader charges (32 atoms, 120 k-points): 96 s on 16 vCPUs (Intel Xeon)."]}}